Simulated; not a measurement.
{"formula": "CaRuRhC2", "space_group": "I-4m2", "property": "orbital make-up of the electronic states", "method": {"name": "r²SCAN, with Löwdin's projections of the states", "program": "our DFT code", "known_error": "In our tests on 61 crystals, our DFT code and VASP agreed within 0.05 eV on a centre and 1 point on a share nine times in ten, but another choice of orbitals often changes a share by 10 to 60% of itself, and typically moves a centre by 0.1 eV, or by 0.3 for an early metal's d and 0.7 for a metal's p."}, "notes": ["Our DFT code projects the states on free atoms' orbitals, made orthogonal by Löwdin's method, and our own script averages over energy, so counts and shares are approximate.", "A shell's centre is the mean energy of the middle 80% of its filled states, over all its element's atoms, and its marks are the means around their 10% and 90% points. Its count includes its share of the bonds, so a formally empty shell has one too.", "Energies are from the Fermi level, and states are counted down to −12 eV, or −17 for C 2p. A shell may have gaps between its marks, so its centre is a mean and needn't be a level. Weight in a distant band can pull a mark far out, and the centre too.", "Densities of states are of both spins, and are converged to about 5%, except beside narrow peaks and in dips. Those at the Fermi level are averaged over about 0.1 eV, so beside a steep edge they take in its tail.", "The rest of the states lies in shells that aren't named, such as most elements' outer s, or in no orbital, as between the atoms. Most metals' empty p shells aren't projected on, so their neighbours' counts and shares take in part of that weight.", "The empty d shell of Ca is projected on for the shares, and not for the counts.", "The d shell of Ca is wide enough to take in part of the neighbours' states, so its weight at the Fermi level can be too high."], "values": {"filled_shells": {"Ru 4d": {"electrons_per_atom": 6.9, "centre_eV": -3.47, "lower_mark_eV": -6.4, "upper_mark_eV": -1.0}, "Rh 4d": {"electrons_per_atom": 7.8, "centre_eV": -3.93, "lower_mark_eV": -6.5, "upper_mark_eV": -1.3}, "C 2p": {"electrons_per_atom": 3.2, "centre_eV": -4.73, "lower_mark_eV": -6.7, "upper_mark_eV": -1.3}}, "states_at_the_fermi_level_per_eV_per_atom": 0.34, "mean_states_per_eV_per_atom_in_ranges_from_the_fermi_level": {"−1.5 to 0 eV": 0.49, "−0.3 to 0 eV": 0.33, "0 to 0.3 eV": 0.32, "0 to 1.5 eV": 0.3}, "shares_at_the_fermi_level_percent": {"C 2p": 35, "Ru 4d": 27, "Rh 4d": 15, "Ca 3d": 11, "the rest": 12}, "states_at_the_fermi_level_per_eV_per_atom_of_its_element": {"Ca 3d": 0.19, "Ru 4d": 0.46, "Rh 4d": 0.25, "C 2p": 0.29}}, "structure": {"cell": {"a": 3.721, "c": 10.141}, "sites": [["Ca", "2a", 0, 0, 0], ["Ru", "2c", 0, 0.5, 0.25], ["Rh", "2d", 0, 0.5, 0.75], ["C", "4e", 0, 0, 0.3392]], "relaxed_in": "r²SCAN", "starting_structure": "a guess, made by putting other elements into a known structure and scaling its cell"}, "ground_state": {"method": "r²SCAN", "program": "our DFT code", "energy_above_hull_meV_per_atom": 276, "magnetic_order": "none"}, "notes_on_the_results": {"notes": ["Within 1.5 eV of the Fermi level the density of states, per eV and atom and averaged over about 0.1 eV, is highest (0.98) at −1.40 eV. It stays above half of that from −1.98 to −1.02 eV, which reaches beyond those 1.5 eV. Within 1.5 eV of the Fermi level it is lowest (0.23) at +0.80 eV."]}, "run_times": {"this_property": ["Our DFT code, r²SCAN single point with density of states, 2 runs (5 atoms, 10×10×10 k-mesh, 19×19×19 k-mesh for the density of states): 44 to 45 s each on 4 vCPUs (AMD EPYC).", "Of these, the runs added for the analysis of the shells (methods run: r²SCAN) used 3.0 vCPU-minutes.", "Of these, the runs added for the analysis of the Fermi level (methods run: r²SCAN) used 2.9 vCPU-minutes.", "A calculation may also rest on runs that weren't added for it."]}}